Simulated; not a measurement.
{"material": "C2/m HgCdO₂(100) on F-43m BAs(110)", "family": "junctions of semiconductors and insulators", "design": {"substrate": "BAs", "film": "HgCdO2", "fit": 1}, "method": "One abrupt interface between two stoichiometric slabs in vacuum, at 0 K, with the film strained to the substrate. Indices are on the axes of each space group's standard setting. Each crystal was relaxed beforehand in r²SCAN+rVV10 in VASP. The learned potential PET-MAD ranked its faces and endings, and with D3 chose the arrangement, and but for magnetic metals and some other magnets set the film's thinning and inner displacements and each slab's far face, which DFT holds as they are. r²SCAN+rVV10 in our DFT code (PAW, 480 eV, dipole correction) relaxed up to 6 Å on each side of the interface, and the same atoms of each slab alone, for up to three pairs of endings. The values are those of the pair with the highest work of separation less the cost of its two cuts, which is the potential's less what the bare slabs gain in DFT. Band edges are those of the unstrained bulk crystals in HSE06, plus any spin–orbit shift from r²SCAN in VASP, lined up by the atoms' potentials in each slab's middle, and followed to the interface along any field there.", "check_against_measurements": {"summary": "The valence offsets were compared with published measurements on 103 pairs, whatever face was measured, and the conduction offsets on 40, many of them derived from measured gaps. They were 0.91 and 0.93 eV off (root mean square). Half of the valence offsets were within 0.38 eV, but 19 missed by over 1 eV, and the worst by 3.9 eV. Sorted afterwards, those with a face that is said to be made neutral by a partly filled plane, or with a warning of a field, did no better than predicting no change, and those with a gap of over 6 eV were about 1.2 eV off. The work and the dipole are unchecked. About a fifth of the library was added after this comparison: most of its magnets, ordered alloys and semimetals, every crystal of over 24 atoms, and those with Pr, Nd or a noble gas.", "properties": {"valence offset": {"bar": "missed, with a mean error in a change of 0.92 eV, against a bar of 0.35 and 1.76 for predicting no change", "least_change_taken_as_resolved": "0.95 eV"}, "conduction offset": {"bar": "missed, with a mean error in a change of 0.70 eV, against a bar of 0.35 and 1.42 for predicting no change", "least_change_taken_as_resolved": "0.95 eV"}}}, "known_limit": "Our DFT code often warns that a k-mesh, which is shifted off Γ, lacks the crystal's symmetry. For 107 bulk crystals with that warning, the HSE06 gaps were within 0.1 eV of VASP's. Its effect on the slabs is untested.", "warnings": ["Nothing tests how far the two crystals would react in time, or whether this interface could be grown. Other faces, endings or oxygen contents can give very different values."], "caution": "Some of these results are doubtful; see the notes after them.", "substrate": {"formula": "BAs", "space_group": "F-43m", "lattice_lengths_A": [4.78, 4.78, 4.78], "face": "(110)", "cells_in_the_ending": 1, "outer_planes_before_relaxing": "BAs, BAs at 1.7 Å", "on_the_relaxed_bare_face": "each element's outermost atom lies at a depth of 0.0 Å for As and 0.5 Å for B", "hse06_gap_eV": 1.75, "r2scan_rvv10_gap_without_spin_orbit_coupling_eV": 1.34, "spin_orbit_coupling_included": true, "bare_ionisation_energy_eV": 5.45, "bare_electron_affinity_eV": 3.7}, "film": {"formula": "HgCdO2", "space_group": "C2/m", "lattice_lengths_A": [6.019, 3.463, 6.466], "face": "(100)", "cells_in_the_ending": 1, "outer_planes_before_relaxing": "O, HgCd at 0.7 Å, O at 1.4 Å, O at 2.9 Å", "on_the_relaxed_bare_face": "each element's outermost atom lies at a depth of 0.0 Å for O, 0.7 Å for Hg and 0.7 Å for Cd", "note": "The lattice lengths are the unstrained crystal's, and the bare levels the strained film's.", "hse06_gap_eV": 1.85, "r2scan_rvv10_gap_without_spin_orbit_coupling_eV": 0.79, "spin_orbit_coupling_included": true, "bare_ionisation_energy_eV": 6.65, "bare_electron_affinity_eV": 4.8}, "fit": "3 cells of HgCdO₂(100) on 4 of BAs(110), with [010] along [1-10], in 64.6 Å² and 208 atoms; the film is strained by −1.4% and −2.4% in the plane and +2.7% along its normal", "values": {"valence_offset_eV": -1.14, "conduction_offset_eV": -1.04, "work_of_separation_J_per_m2": 1.83, "shortest_distance_across_A": 1.34, "interface_dipole_eV": 0.06, "alignment": "staggered (type II), with the lower conduction edge in HgCdO₂ and the higher valence edge in BAs"}, "standard_errors": {}, "definitions": {"valence_offset_eV": "The film's valence edge less the substrate's.", "conduction_offset_eV": "The film's conduction edge less the substrate's.", "work_of_separation_J_per_m2": "The energy to part the interface into two relaxed slabs, with the film still strained.", "shortest_distance_across_A": "The shortest distance between an atom of the substrate and one of the film.", "interface_dipole_eV": "How far joining raises the film's levels against the substrate's, from where a common vacuum level puts them."}, "search": ["the learned potential PET-MAD, with D3's dispersion, relaxed 32 placings, and has a work of separation of 1.90 J/m² for this one", "BAs ends, before relaxing and in one cell of its face, in BAs, BAs at 1.7 Å", "HgCdO₂ ends, before relaxing and in one cell of its face, in O, HgCd at 0.7 Å, O at 1.4 Å, O at 2.9 Å"], "other_endings": [], "bonding": "shortest distance across 1.34 Å (O–B, the film's atom first); contacts within 1.17 times their covalent radii and 0.7 Å of both atoms' shortest: O–B 3.1 per nm² at 1.34–1.42 Å, O–As 1.5 per nm² at 1.74 Å, Hg–B 1.5 per nm² at 2.14 Å, Cd–As 1.5 per nm² at 2.77 Å, Hg–As 1.5 per nm² at 2.78 Å", "structure": {"cell_A": [[3.38, 0.0, 0.0], [0.0, 19.122, 0.0], [0.0, 0.0, 60.48]], "symbols": "B As B As B As B As B As B As B As B As B As B As B As B As B As B As B As B As B As B As B As B As B As B As B As B As B As B As B As B As B As B As B As B As B As B As B As B As B As B As B As B As B As B As B As B As B As B As B As B As B As B As B As B As B As B As B As B As O Hg Cd O O Hg Cd O O Hg Cd O O Hg Cd O O Hg Cd O O Hg Cd O O Hg Cd O O Hg Cd O O Hg Cd O O Hg Cd O O Hg Cd O O Hg Cd O O Hg Cd O O Hg Cd O O Hg Cd O O Hg Cd O O Hg Cd O O Hg Cd O O Hg Cd O O Hg Cd O O Hg Cd O O Hg Cd O O Hg Cd O O Hg Cd O", "substrate_atoms": 112, "positions_from_the_learned_potential_A": [[1.69, 2.12, 7.68], [3.38, 1.12, 7.15], [3.38, 4.78, 8.97], [1.69, 3.61, 8.99], [1.69, 2.38, 10.69], [0.0, 1.19, 10.68], [0.0, 0.0, 12.37], [1.69, 3.59, 12.37], [1.69, 2.39, 14.06], [0.0, 1.2, 14.06], [0.0, 0.0, 15.75], [1.69, 3.59, 15.75], [1.69, 2.39, 17.44], [0.0, 1.2, 17.44], [0.0, 4.78, 19.13], [1.69, 3.59, 19.13], [1.69, 2.39, 20.82], [0.0, 1.2, 20.82], [0.0, 0.0, 22.51], [1.69, 3.59, 22.51], [1.69, 2.39, 24.2], [0.0, 1.2, 24.2], [0.01, 19.11, 25.86], [1.7, 3.6, 25.86], [1.71, 2.4, 27.53], [0.02, 1.25, 27.53], [0.0, 18.94, 28.89], [1.77, 3.61, 29.19], [1.69, 6.9, 7.68], [3.38, 5.9, 7.15], [3.38, 9.56, 8.97], [1.69, 8.39, 8.99], [1.69, 7.16, 10.69], [0.0, 5.97, 10.68], [0.0, 4.78, 12.37], [1.69, 8.37, 12.37], [1.69, 7.17, 14.06], [0.0, 5.98, 14.06], [0.0, 4.78, 15.75], [1.69, 8.37, 15.75], [1.69, 7.17, 17.44], [0.0, 5.98, 17.44], [0.0, 9.56, 19.13], [1.69, 8.37, 19.13], [1.69, 7.17, 20.82], [0.0, 5.98, 20.82], [0.0, 4.78, 22.51], [1.69, 8.37, 22.51], [1.69, 7.17, 24.2], [0.0, 5.98, 24.2], [0.01, 4.78, 25.87], [1.69, 8.36, 25.89], [1.7, 7.14, 27.56], [0.02, 5.96, 27.56], [0.06, 4.74, 29.23], [1.67, 8.29, 29.21], [1.69, 11.68, 7.68], [3.38, 10.68, 7.15], [3.38, 14.34, 8.97], [1.69, 13.17, 8.99], [1.69, 11.94, 10.69], [0.0, 10.75, 10.68], [0.0, 9.56, 12.37], [1.69, 13.15, 12.37], [1.69, 11.95, 14.06], [0.0, 10.76, 14.06], [0.0, 9.56, 15.75], [1.69, 13.15, 15.75], [1.69, 11.95, 17.44], [0.0, 10.76, 17.44], [0.0, 14.34, 19.13], [1.69, 13.15, 19.13], [1.69, 11.95, 20.82], [0.0, 10.76, 20.82], [0.0, 9.56, 22.51], [1.69, 13.15, 22.51], [1.69, 11.95, 24.2], [0.0, 10.76, 24.2], [3.38, 9.57, 25.93], [1.68, 13.14, 25.89], [1.66, 11.96, 27.6], [3.36, 10.76, 27.64], [3.35, 9.51, 29.36], [1.63, 13.11, 29.26], [1.69, 16.46, 7.68], [3.38, 15.46, 7.15], [3.38, 19.12, 8.97], [1.69, 17.95, 8.99], [1.69, 16.72, 10.69], [0.0, 15.53, 10.68], [0.0, 14.34, 12.37], [1.69, 17.93, 12.37], [1.69, 16.73, 14.06], [0.0, 15.54, 14.06], [0.0, 14.34, 15.75], [1.69, 17.93, 15.75], [1.69, 16.73, 17.44], [0.0, 15.54, 17.44], [0.0, 0.0, 19.13], [1.69, 17.93, 19.13], [1.69, 16.73, 20.82], [0.0, 15.54, 20.82], [0.0, 14.34, 22.51], [1.69, 17.93, 22.51], [1.69, 16.73, 24.2], [0.0, 15.54, 24.2], [3.37, 14.33, 25.88], [1.69, 17.92, 25.89], [1.67, 16.68, 27.56], [3.36, 15.51, 27.56], [3.3, 14.42, 29.36], [1.69, 17.94, 29.28], [1.09, 8.66, 53.33], [1.09, 6.81, 52.69], [2.78, 9.87, 52.6], [1.09, 11.31, 52.04], [2.78, 9.38, 50.38], [2.78, 7.55, 49.66], [1.09, 10.75, 49.74], [2.78, 5.72, 48.95], [1.08, 10.01, 47.55], [1.08, 8.22, 46.75], [2.77, 11.41, 46.75], [1.09, 6.44, 45.94], [2.77, 10.75, 44.56], [2.77, 8.96, 43.76], [1.08, 5.78, 43.75], [2.78, 7.18, 42.94], [1.08, 11.49, 41.57], [1.08, 9.7, 40.76], [2.77, 6.52, 40.76], [1.09, 7.92, 39.95], [2.77, 5.86, 38.58], [2.77, 10.44, 37.77], [1.08, 7.26, 37.77], [2.78, 8.66, 36.96], [1.22, 6.54, 35.54], [1.25, 11.15, 34.79], [2.93, 7.91, 34.8], [1.27, 9.33, 34.02], [3.11, 7.28, 32.58], [3.13, 11.94, 31.45], [1.44, 8.61, 31.95], [3.36, 10.0, 30.7], [1.09, 2.28, 53.33], [1.09, 0.43, 52.69], [2.78, 3.5, 52.6], [1.09, 4.94, 52.04], [2.78, 3.0, 50.38], [2.78, 1.18, 49.66], [1.09, 4.38, 49.74], [2.78, 18.47, 48.95], [1.08, 3.63, 47.55], [1.08, 1.85, 46.75], [2.77, 5.04, 46.75], [1.09, 0.06, 45.94], [2.77, 4.37, 44.56], [2.77, 2.59, 43.76], [1.08, 18.52, 43.75], [2.78, 0.81, 42.94], [1.08, 5.11, 41.57], [1.08, 3.33, 40.76], [2.77, 0.14, 40.76], [1.09, 1.55, 39.95], [2.77, 18.6, 38.58], [2.77, 4.07, 37.77], [1.08, 0.88, 37.77], [2.78, 2.29, 36.96], [0.76, 0.18, 35.61], [0.95, 4.76, 34.71], [2.43, 1.58, 34.83], [0.71, 2.95, 33.96], [2.18, 0.71, 32.74], [3.3, 5.94, 31.0], [0.4, 1.95, 31.95], [1.95, 2.58, 30.58], [1.09, 15.03, 53.33], [1.09, 13.18, 52.69], [2.78, 16.25, 52.6], [1.09, 17.69, 52.04], [2.78, 15.75, 50.38], [2.78, 13.93, 49.66], [1.09, 17.13, 49.74], [2.78, 12.1, 48.95], [1.08, 16.38, 47.55], [1.08, 14.6, 46.75], [2.77, 17.78, 46.75], [1.09, 12.81, 45.94], [2.77, 17.12, 44.56], [2.77, 15.34, 43.76], [1.08, 12.15, 43.75], [2.78, 13.55, 42.94], [1.08, 17.86, 41.57], [1.08, 16.08, 40.76], [2.77, 12.89, 40.76], [1.09, 14.29, 39.95], [2.77, 12.23, 38.58], [2.77, 16.82, 37.77], [1.08, 13.63, 37.77], [2.78, 15.04, 36.96], [1.23, 12.94, 35.59], [1.01, 17.51, 34.84], [2.93, 14.29, 34.84], [1.24, 15.68, 34.06], [3.11, 13.56, 32.68], [1.87, 17.87, 31.94], [1.48, 14.92, 31.96], [3.27, 15.26, 30.43]], "relaxed_positions_A": [[1.69, 2.12, 7.68], [3.38, 1.12, 7.15], [3.38, 4.78, 8.97], [1.69, 3.61, 8.99], [1.69, 2.38, 10.69], [0.0, 1.19, 10.68], [0.0, 0.0, 12.37], [1.69, 3.59, 12.37], [1.69, 2.39, 14.06], [0.0, 1.2, 14.06], [0.0, 0.0, 15.75], [1.69, 3.59, 15.75], [1.69, 2.39, 17.44], [0.0, 1.2, 17.44], [0.0, 4.78, 19.13], [1.69, 3.59, 19.13], [1.69, 2.39, 20.82], [0.0, 1.2, 20.82], [0.0, 0.0, 22.51], [1.69, 3.59, 22.51], [1.69, 2.39, 24.2], [0.0, 1.2, 24.2], [0.0, 19.11, 25.87], [1.7, 3.61, 25.85], [1.71, 2.42, 27.52], [0.02, 1.27, 27.53], [0.0, 18.94, 28.85], [1.77, 3.59, 29.2], [1.69, 6.9, 7.68], [3.38, 5.9, 7.15], [3.38, 9.56, 8.97], [1.69, 8.39, 8.99], [1.69, 7.16, 10.69], [0.0, 5.97, 10.68], [0.0, 4.78, 12.37], [1.69, 8.37, 12.37], [1.69, 7.17, 14.06], [0.0, 5.98, 14.06], [0.0, 4.78, 15.75], [1.69, 8.37, 15.75], [1.69, 7.17, 17.44], [0.0, 5.98, 17.44], [0.0, 9.56, 19.13], [1.69, 8.37, 19.13], [1.69, 7.17, 20.82], [0.0, 5.98, 20.82], [0.0, 4.78, 22.51], [1.69, 8.37, 22.51], [1.69, 7.17, 24.2], [0.0, 5.98, 24.2], [0.01, 4.79, 25.88], [1.69, 8.36, 25.9], [1.71, 7.15, 27.57], [0.03, 5.96, 27.58], [0.06, 4.73, 29.26], [1.68, 8.31, 29.25], [1.69, 11.68, 7.68], [3.38, 10.68, 7.15], [3.38, 14.34, 8.97], [1.69, 13.17, 8.99], [1.69, 11.94, 10.69], [0.0, 10.75, 10.68], [0.0, 9.56, 12.37], [1.69, 13.15, 12.37], [1.69, 11.95, 14.06], [0.0, 10.76, 14.06], [0.0, 9.56, 15.75], [1.69, 13.15, 15.75], [1.69, 11.95, 17.44], [0.0, 10.76, 17.44], [0.0, 14.34, 19.13], [1.69, 13.15, 19.13], [1.69, 11.95, 20.82], [0.0, 10.76, 20.82], [0.0, 9.56, 22.51], [1.69, 13.15, 22.51], [1.69, 11.95, 24.2], [0.0, 10.76, 24.2], [3.38, 9.57, 25.93], [1.68, 13.13, 25.89], [1.67, 11.97, 27.62], [3.36, 10.75, 27.65], [3.37, 9.54, 29.4], [1.64, 13.13, 29.29], [1.69, 16.46, 7.68], [3.38, 15.46, 7.15], [3.38, 19.12, 8.97], [1.69, 17.95, 8.99], [1.69, 16.72, 10.69], [0.0, 15.53, 10.68], [0.0, 14.34, 12.37], [1.69, 17.93, 12.37], [1.69, 16.73, 14.06], [0.0, 15.54, 14.06], [0.0, 14.34, 15.75], [1.69, 17.93, 15.75], [1.69, 16.73, 17.44], [0.0, 15.54, 17.44], [0.0, 0.0, 19.13], [1.69, 17.93, 19.13], [1.69, 16.73, 20.82], [0.0, 15.54, 20.82], [0.0, 14.34, 22.51], [1.69, 17.93, 22.51], [1.69, 16.73, 24.2], [0.0, 15.54, 24.2], [3.37, 14.33, 25.88], [1.69, 17.92, 25.89], [1.68, 16.68, 27.56], [3.37, 15.51, 27.56], [3.29, 14.48, 29.39], [1.69, 17.94, 29.28], [1.07, 8.72, 53.36], [1.07, 6.88, 52.72], [2.76, 9.94, 52.63], [1.07, 11.38, 52.07], [2.75, 9.44, 50.42], [2.76, 7.62, 49.69], [1.07, 10.82, 49.77], [2.76, 5.79, 48.98], [1.06, 10.08, 47.59], [1.06, 8.29, 46.78], [2.75, 11.48, 46.78], [1.07, 6.51, 45.97], [2.75, 10.82, 44.59], [2.75, 9.03, 43.79], [1.06, 5.85, 43.79], [2.76, 7.25, 42.98], [1.06, 11.56, 41.6], [1.06, 9.77, 40.79], [2.75, 6.59, 40.79], [1.07, 7.99, 39.98], [2.75, 5.92, 38.61], [2.75, 10.51, 37.8], [1.06, 7.33, 37.8], [2.76, 8.73, 36.99], [1.21, 6.59, 35.59], [1.23, 11.17, 34.79], [2.92, 7.94, 34.84], [1.26, 9.35, 34.03], [3.06, 7.22, 32.66], [3.1, 11.93, 31.55], [1.39, 8.53, 31.99], [3.44, 10.06, 30.72], [1.07, 2.35, 53.36], [1.07, 0.5, 52.72], [2.76, 3.57, 52.63], [1.07, 5.01, 52.07], [2.75, 3.07, 50.42], [2.76, 1.25, 49.69], [1.07, 4.45, 49.77], [2.76, 18.54, 48.98], [1.06, 3.7, 47.59], [1.06, 1.92, 46.78], [2.75, 5.1, 46.78], [1.07, 0.13, 45.97], [2.75, 4.44, 44.59], [2.75, 2.66, 43.79], [1.06, 18.59, 43.79], [2.76, 0.87, 42.98], [1.06, 5.18, 41.6], [1.06, 3.4, 40.79], [2.75, 0.21, 40.79], [1.07, 1.62, 39.98], [2.75, 18.67, 38.61], [2.75, 4.14, 37.8], [1.06, 0.95, 37.8], [2.76, 2.36, 36.99], [0.77, 0.24, 35.66], [0.94, 4.81, 34.73], [2.44, 1.62, 34.86], [0.71, 2.99, 33.98], [2.24, 0.73, 32.79], [3.29, 5.9, 31.06], [0.45, 1.95, 31.98], [1.97, 2.5, 30.54], [1.07, 15.1, 53.36], [1.07, 13.25, 52.72], [2.76, 16.31, 52.63], [1.07, 17.75, 52.07], [2.75, 15.82, 50.42], [2.76, 14.0, 49.69], [1.07, 17.2, 49.77], [2.76, 12.16, 48.98], [1.06, 16.45, 47.59], [1.06, 14.66, 46.78], [2.75, 17.85, 46.78], [1.07, 12.88, 45.97], [2.75, 17.19, 44.59], [2.75, 15.41, 43.79], [1.06, 12.22, 43.79], [2.76, 13.62, 42.98], [1.06, 17.93, 41.6], [1.06, 16.15, 40.79], [2.75, 12.96, 40.79], [1.07, 14.36, 39.98], [2.75, 12.3, 38.61], [2.75, 16.89, 37.8], [1.06, 13.7, 37.8], [2.76, 15.1, 36.99], [1.2, 12.96, 35.63], [1.0, 17.54, 34.91], [2.89, 14.31, 34.88], [1.21, 15.69, 34.14], [3.04, 13.58, 32.71], [1.96, 17.84, 32.05], [1.42, 14.99, 32.03], [3.27, 15.32, 30.44]], "largest_force_eV_per_A": 0.063}, "notes_on_the_results": {"warnings": ["The joined cell has next to no gap in r²SCAN, so the offsets depend on how the states there are filled.", "The joined cell has rearranged, moving an atom of O in HgCdO₂ by 1.6 Å, and another search could end elsewhere.", "The crystals have begun to react or mix, and the values include that. These atoms have lost at least half of their shortest bonds to their own crystal, and are bonded to the other: 1 Hg of HgCdO₂ (from O to B), 1 O of HgCdO₂ (from Hg to As), 1 Hg of HgCdO₂ (from O to As) and 1 O of HgCdO₂ (from Hg to B)."]}, "run_times": ["structure search with the learned potential PET-MAD and D3 (208 atoms): 388 s on 16 vCPUs (AMD EPYC).", "r²SCAN+rVV10 potentials and edges of a bulk crystal in our DFT code, 2 runs (2 to 4 atoms): 4 s each on 16 vCPUs (AMD EPYC).", "HSE06 band edges of a bulk crystal in our DFT code, 2 runs (2 to 4 atoms): 6 to 8 s each on 16 vCPUs (AMD EPYC, Intel Xeon).", "r²SCAN+rVV10 relaxation of a slab in our DFT code, 3 runs (96 to 208 atoms): 196 to 1,829 s each on 16 vCPUs (AMD EPYC, Intel Xeon).", "r²SCAN+rVV10 single point of a slab in our DFT code, 3 runs (96 to 208 atoms): 128 to 601 s each on 16 vCPUs (Intel Xeon)."]}